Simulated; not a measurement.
{"title": "Ordered monolayers of R–SH (R = octadecyl) on bare Cu(111)", "method": "Plane-wave PAW DFT in VASP 6.6.1, at 0 K with no vibrations. rev-vdW-DF2 relaxed the structures, and r²SCAN+rVV10, optB88-vdW and BEEF-vdW are single points on those. The three vdW-DFs use VASP's recommended PAW datasets at 500 eV, and r²SCAN+rVV10 harder ones at 600 eV. The single points have real-space projectors, a dipole correction and on a metal a finer mesh of k-points than the relaxations. Smearing is Gaussian, of 0.15 eV on a metal and otherwise 0.03, and energies are extrapolated to none. At each density, rigid molecules with extended chains were packed from random starts, the learned potential PET-MAD-S with D3 relaxed and varied the best of those, and DFT relaxed the lowest few. The free molecule is the lowest of up to four conformers, with its chain extended.", "known_errors": "This kind of calculation missed our marks against measured monolayers, each of which was compared at its measured density, or else at the one with the lowest energy per molecule. For 33 layers the change of work function was off by 0.5 to 0.6 eV (69 to 87%, by the functional), mostly too negative, which is about as poor as guessing one value. Only 8 of those were measured from a clean face, and there rev-vdW-DF2 was off by 0.4 eV (56%). The tilts of 22 were off by 23° (109%), mostly too large. The thicknesses of 13 were off by 18%, and the densities of 18 by 19%, both mostly too small. The energies are unchecked. A second, harder search of 55 random layers found a packing over 0.1 eV lower for 3 of them, by up to 0.3 eV (16%). It moved their changes of work function, which depend strongly on the packing, by about 0.14 eV (12%) on average, and by up to 1.6 eV. Finer k-points moved 16 layers' energies by at most 0.02 eV (0.3% on average). The layer is a perfect crystal with at most three molecules in its cell, on a flat face. So small a cell can space the heads unevenly, which overstates a layer's crowding. A real layer has disordered chains, domains and pinholes, and may rebuild the face, as thiolates do on Cu, Ag and Au by binding adatoms. The search started from the stated form of the head, with acidic protons free to move, so another form may be lower. No barrier to forming the layer, or to its falling apart, was calculated. The energies leave out the entropy that a gas loses on binding, and any solvent, so they don't by themselves say which density forms. ", "face": {"name": "bare Cu(111)", "made": "The slab was cut from the bulk crystal, with 4 atomic layers. The lowest 2 are held at the bulk's places. It keeps the lattice constants of r²SCAN+rVV10, and was relaxed again in each layer's own cell."}, "molecule": {"formula": "C₁₈H₃₈S", "smiles": "SCCCCCCCCCCCCCCCCCC", "R": "octadecyl"}, "equation": "R–SH → RS* + ½ H₂", "notation": "* marks what is on the face, and a negative energy is downhill from the clean face and the gas. A tilt is from the face's normal, and the thickness runs from the clean face's highest atom to each molecule's highest, both other than H, and is averaged over the cell's molecules. The change of work function is that of the vacuum level over the face, against that under the slab.", "layers": [{"molecules_per_nm²": 5.21, "area_per_molecule_Å²": 19.2, "molecules_in_the_cell": 2, "k_points": "5×10", "energy_of_the_equation_per_molecule_eV": {"rev-vdW-DF2": -2.57, "r²SCAN+rVV10": -2.86, "optB88-vdW": -3.19}, "energy_per_area_in_rev-vdW-DF2_eV_per_nm²": -13.4, "change_of_work_function_eV": {"rev-vdW-DF2": -1.46, "r²SCAN+rVV10": -1.5, "optB88-vdW": -1.43, "BEEF-vdW": -1.28}, "work_function_of_the_clean_slab_eV": {"rev-vdW-DF2": 5.07, "r²SCAN+rVV10": 4.95, "optB88-vdW": 5.11, "BEEF-vdW": 4.99}, "tilt_of_each_tail_degrees": [32, 32], "thickness_Å": 21.4, "gauche_bonds_within_the_cell's_tails": 0, "each_molecule's_bonds_to_the_face_Å": ["S–Cu 2.28, S–Cu 2.38, S–Cu 2.39", "S–Cu 2.28, S–Cu 2.28, S–Cu 2.81"], "packings_relaxed_with_the_potential": 80, "DFT's_other_packings_above_it_eV_per_molecule": [0.15, 0.22]}, {"molecules_per_nm²": 4.55, "area_per_molecule_Å²": 22.0, "molecules_in_the_cell": 1, "k_points": "9×9", "energy_of_the_equation_per_molecule_eV": {"rev-vdW-DF2": -2.57, "r²SCAN+rVV10": -2.8, "optB88-vdW": -3.17}, "energy_per_area_in_rev-vdW-DF2_eV_per_nm²": -11.7, "change_of_work_function_eV": {"rev-vdW-DF2": -1.09, "r²SCAN+rVV10": -1.12, "optB88-vdW": -1.02, "BEEF-vdW": -0.92}, "work_function_of_the_clean_slab_eV": {"rev-vdW-DF2": 5.09, "r²SCAN+rVV10": 4.96, "optB88-vdW": 5.08, "BEEF-vdW": 4.98}, "tilt_of_each_tail_degrees": [39], "thickness_Å": 20.1, "gauche_bonds_within_the_cell's_tails": 0, "each_molecule's_bonds_to_the_face_Å": ["S–Cu 2.29, S–Cu 2.29"], "packings_relaxed_with_the_potential": 62, "DFT's_other_packings_above_it_eV_per_molecule": [0.0, 0.04]}, {"molecules_per_nm²": 3.64, "area_per_molecule_Å²": 27.4, "molecules_in_the_cell": 1, "k_points": "7×10", "energy_of_the_equation_per_molecule_eV": {"rev-vdW-DF2": -2.58, "r²SCAN+rVV10": -2.89, "optB88-vdW": -3.18}, "energy_per_area_in_rev-vdW-DF2_eV_per_nm²": -9.4, "change_of_work_function_eV": {"rev-vdW-DF2": -1.01, "r²SCAN+rVV10": -1.05, "optB88-vdW": -0.97, "BEEF-vdW": -0.87}, "work_function_of_the_clean_slab_eV": {"rev-vdW-DF2": 5.07, "r²SCAN+rVV10": 4.95, "optB88-vdW": 5.08, "BEEF-vdW": 4.99}, "tilt_of_each_tail_degrees": [53], "thickness_Å": 15.9, "gauche_bonds_within_the_cell's_tails": 0, "each_molecule's_bonds_to_the_face_Å": ["S–Cu 2.28, S–Cu 2.29"], "packings_relaxed_with_the_potential": 59, "DFT's_other_packings_above_it_eV_per_molecule": [0.04, 0.13]}], "between_the_densities": {"molecules_per_nm²_with_the_lowest_energy_per_molecule": {"rev-vdW-DF2": 3.64, "r²SCAN+rVV10": 3.64, "optB88-vdW": 5.21, "BEEF-vdW": 4.55}, "one_density_is_within_0.05_eV_of_the_lowest_in_every_method": false, "energy_of_each_added_molecule_eV": {"from 3.64 to 4.55 per nm²": {"rev-vdW-DF2": -2.5, "r²SCAN+rVV10": -2.4, "optB88-vdW": -3.1, "BEEF-vdW": -2.4}, "from 4.55 to 5.21 per nm²": {"r²SCAN+rVV10": -3.3, "optB88-vdW": -3.3}}, "note": "An added molecule's energy is a small difference between two layers, which magnifies their errors several times."}, "structure_of_one_layer": {"molecules_per_nm²": 4.55, "cell_Å": [[5.035, 0.0, 0.0], [2.518, 4.36, 0.0], [0.0, 0.0, 48.0]], "atoms_Å": ["Cu 3.78 3.63 1.00 held", "Cu 5.04 2.91 3.06 held", "Cu 6.30 2.17 5.12", "Cu 2.54 1.49 7.31", "Cu 2.52 1.45 1.00 held", "Cu 3.78 0.73 3.06 held", "Cu 5.04 0.01 5.12", "Cu 3.78 3.65 7.15", "Cu 6.29 3.63 1.00 held", "Cu 2.52 2.91 3.06 held", "Cu 3.78 2.17 5.18", "Cu 5.02 1.47 7.29", "Cu 5.04 1.45 1.00 held", "Cu 1.26 0.73 3.06 held", "Cu 2.52 0.01 5.13", "Cu 6.29 3.65 7.12", "S 1.26 1.34 9.20", "C 1.01 2.95 10.09", "C 1.84 3.05 11.36", "C 1.54 4.37 12.07", "C 2.30 4.57 13.38", "C 1.96 5.89 14.07", "C 2.69 6.11 15.39", "C 2.33 7.44 16.05", "C 3.06 7.68 17.37", "C 2.70 9.01 18.03", "C 3.42 9.25 19.35", "C 3.06 10.58 20.00", "C 3.77 10.81 21.33", "C 3.41 12.14 21.99", "C 4.11 12.38 23.32", "C 3.74 13.70 23.98", "C 4.41 13.94 25.33", "C 4.03 15.27 25.97", "C 4.67 15.49 27.34", "H 1.26 3.79 9.41", "H -0.07 3.02 10.31", "H 2.91 3.00 11.11", "H 1.62 2.20 12.03", "H 0.45 4.44 12.27", "H 1.77 5.21 11.38", "H 3.39 4.52 13.19", "H 2.08 3.72 14.07", "H 2.18 6.72 13.38", "H 0.86 5.93 14.24", "H 2.46 5.28 16.08", "H 3.78 6.07 15.21", "H 1.24 7.48 16.22", "H 2.56 8.27 15.35", "H 2.82 6.85 18.07", "H 4.15 7.63 17.21", "H 1.60 9.05 18.19", "H 2.93 9.83 17.33", "H 3.18 8.42 20.05", "H 4.51 9.20 19.19", "H 3.30 11.41 19.31", "H 1.96 10.63 20.16", "H 3.53 9.99 22.03", "H 4.87 10.76 21.18", "H 2.32 12.19 22.14", "H 3.66 12.97 21.29", "H 5.21 12.33 23.18", "H 3.87 11.54 24.01", "H 4.00 14.54 23.29", "H 2.64 13.75 24.10", "H 4.14 13.11 26.02", "H 5.51 13.88 25.22", "H 2.93 15.32 26.07", "H 4.31 16.09 25.29", "H 4.39 16.47 27.77", "H 5.77 15.46 27.27", "H 4.36 14.71 28.05"]}, "run_times": ["rev-vdW-DF2 relaxation of a molecule in VASP, with the learned potential PET-MAD-S choosing the steps, 2 runs (57 atoms): 484 to 577 s each on 32 vCPUs (AMD EPYC).", "single points of a molecule in VASP, in rev-vdW-DF2, optB88-vdW, BEEF-vdW (57 atoms): 556 s on 32 vCPUs (AMD EPYC).", "single points of a molecule in VASP, in r²SCAN+rVV10 (57 atoms): 564 s on 32 vCPUs (AMD EPYC).", "rev-vdW-DF2 relaxation of a molecule in VASP, with the learned potential PET-MAD-S choosing the steps (2 atoms): 160 s on 8 vCPUs (AMD EPYC).", "single points of a molecule in VASP, in rev-vdW-DF2, optB88-vdW, BEEF-vdW (2 atoms): 206 s on 8 vCPUs (AMD EPYC).", "single points of a molecule in VASP, in r²SCAN+rVV10 (2 atoms): 183 s on 8 vCPUs (AMD EPYC).", "search over packings with the learned potential PET-MAD-S and D3 (140 atoms): 964 s on 32 vCPUs (AMD EPYC).", "rev-vdW-DF2 relaxation in VASP, with the learned potential PET-MAD-S choosing the steps, 9 runs (72 to 140 atoms): 3,209 to 14,589 s each on 32 vCPUs (AMD EPYC, Intel Xeon).", "rev-vdW-DF2 relaxation in VASP, with the learned potential PET-MAD-S choosing the steps, 7 runs (16 to 28 atoms): 798 to 1,816 s each on 16 vCPUs (AMD EPYC, Intel Xeon).", "single points in VASP, in rev-vdW-DF2, optB88-vdW, BEEF-vdW, 4 runs (72 to 140 atoms): 1,491 to 4,289 s each on 32 vCPUs (AMD EPYC).", "single points in VASP, in r²SCAN+rVV10, 6 runs (16 to 140 atoms): 1,328 to 6,107 s each on 32 vCPUs (AMD EPYC).", "single points in VASP, in rev-vdW-DF2, with spin, 3 runs (72 to 140 atoms): 988 to 1,522 s each on 32 vCPUs (AMD EPYC).", "single points in VASP, in rev-vdW-DF2, optB88-vdW, BEEF-vdW, 4 runs (16 to 28 atoms): 1,782 to 4,387 s each on 16 vCPUs (AMD EPYC).", "search over packings with the learned potential PET-MAD-S and D3, 2 runs (72 to 76 atoms): 276 to 285 s each on 16 vCPUs (AMD EPYC)."]}